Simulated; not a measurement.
{"formula": "FrBi(CO3)2", "space_group": "C2/c", "property": "band gap", "method": {"name": "HSE06, without phonons or spin–orbit coupling, but for the values that name the coupling", "program": "dft", "known_error": "In our tests on 56 compounds of Tl, Pb or Bi, HSE06 without spin–orbit coupling missed the measured gap by 0.5 eV on average, and was usually too wide."}, "notes": ["HSE06's band edges were sought on its k-mesh, at points where the ground state's bands lie at or near their edges, and where its own levels pointed to a narrower gap. So a place that symmetry doesn't fix is usually taken from those bands, and is only rough.", "The change that spin–orbit coupling makes to the gap is from HSE06 made self-consistent with it.", "In our tests on 16 gaps under 4 eV, HSE06 with the coupling was 0.2 eV narrower than measured on average, and it can be 1 eV narrower in an ionic crystal.", "Coordinates of k are in the reciprocal axes of the conventional cell.", "The remaining notes are on the crystal's structure and ground state.", "Nearly all the compounds of Fr from which the hull is built are copies of like elements' compounds, so a missing competing phase is likelier than usual."], "values": {"band_gap_eV": 5.73, "gap_type": "indirect", "valence_top_at": "near k = (0.78, 0.04, −0.15)", "conduction_bottom_at": "zone-boundary point k = (0.5, 0.5, 0)", "least_direct_gap_eV": 5.78, "least_direct_gap_at": "zone-boundary point k = (0.5, 0.5, 0)", "band_gap_with_spin_orbit_eV": 4.86, "gap_type_with_spin_orbit": "indirect, but nearly direct", "least_direct_gap_with_spin_orbit_eV": 4.88}, "structure": {"cell": {"a": 9.476, "b": 9.767, "c": 7.53, "beta": 111.44}, "sites": [["Fr", "4e", 0, 0.1008, 0.25], ["Bi", "4e", 0, 0.5834, 0.25], ["C", "8f", 0.2106, 0.3849, 0.2466], ["O", "8f", 0.0736, 0.3953, 0.1108], ["O", "8f", 0.197, 0.2056, 0.7523], ["O", "8f", 0.2362, 0.4778, 0.3783]], "relaxed_in": "r²SCAN", "starting_structure": "a guess, made by putting other elements into another crystal's structure, with its cell estimated from like compounds, by learned potentials and a fit to DFT's volumes"}, "ground_state": {"method": "r²SCAN", "program": "dft", "energy_above_hull_meV_per_atom": 0, "band_gap_eV": 4.7, "band_gap_with_spin_orbit_eV": 3.87, "magnetic_order": "none"}, "run_times": {"this_property": ["HSE06 single point with band energies, 2 runs (20 atoms): 25 s (12 k-points, bands at 2 k-points) and 26 s (18 k-points, bands at 5 k-points) on 16 vCPUs (Intel Xeon).", "HSE06+SOC single point with band energies (20 atoms, 12 k-points, bands at 2 k-points): 5.8 min on 32 vCPUs (Intel Xeon).", "Together these used 3.3 vCPU-hours."]}}